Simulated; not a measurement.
{"film": "amorphous In–Ga–Zn oxide (In:Ga:Zn = 1:1:2)", "defect": "one added O", "method": "Plane-wave PAW DFT in our DFT code, at the one k-point (¼, ¼, ¼) and at the film's own fixed lattice. r²SCAN found the structures, with the middle of a smooth cutoff at 330 eV in the searches and then at 540 eV. HSE06, DD-PBE0 and HISS are single points at those structures, at 510 eV. DD-PBE0 has 1/ε∞ = 0.28 of exact exchange, by the film's calculated ε∞, and HISS is a double range-separated hybrid. An even number of electrons was relaxed without spin, and then tested for a lower magnetic state in r²SCAN, but in the hybrids only at a peroxide's saddles with a narrow gap. \"HSE06, relaxed\" is no single point, but has each structure converged again in HSE06. At each charge DFT relaxed starting structures about the site. Where a first round of those gave a form of the wanted sort, with an even number of electrons, a learned potential proposed more. The lowest form of that sort was taken, which needn't be the lowest in the cell. Where hops were searched, it then settled, step by step, into any lower minimum that it reaches with its charge kept, either over less than 0.2 eV or, if that minimum is no hop away, by a way no higher than its lowest hop. The film wasn't annealed about it. At −2 the added O is an oxide ion like the rest, and is taken to be the one that is left over when all O are matched to the perfect film's sites by the least movement. At 0 two O are bonded, as a peroxide. The first starts lay within about 3.5 Å of the chosen O, and were followed wherever they relaxed to. The charge −1, which has one hole within 4.2 Å of the added O, was searched from their forms. A single hole counts as trapped if two atoms have at least 0.45 of its spin in r²SCAN, by Hirshfeld's moments. r²SCAN tends to spread a hole, and to distort the film too little about it. It may find none where a hybrid would, and the hybrids' single points may bind one too weakly. That, or a missed form, would make the correlation energy U too low. So a hole was also relaxed in HSE06 directly, with the metals pushed back from one O near the defect, and the spin set there. It began from r²SCAN's lowest minimum, or from the form with no hole, and r²SCAN's starts may include its result. In \"HSE06, relaxed\", levels and comparisons between sites take the lower of the two forms, unless that hole went over 4.2 Å away. Where it's over 0.1 eV the lower, those comparisons leave out the other methods' values that involve this charge, as a film's means always do. They leave out those values in every method where HSE06's hole didn't stay at the defect, and r²SCAN's lies over 0.2 eV above one that spread or went elsewhere. A hop moves the defect by over 1.5 Å, or changes which anions are bonded to each other. It keeps its charge all the way, and in r²SCAN has a barrier back of at least 0.15 eV. Ways on which the charge leaves for a band weren't aimed at, and don't count. An oxide ion often moves by pushing on the next, so any O within 3 Å of it may make that move. But where the spare's own place moves no more than 1.5 Å, it's called a rearrangement, and isn't ranked among the ion's hops. A peroxide's paths were searched without spin, so a lower one on which its two holes part would be missed. A hop's barrier is r²SCAN's highest saddle over the start, with no zero-point energy or correction for images. Where it has several, those within 0.1 eV of that one were tested too, and some lower ones, as where its prefactor is large. So was every saddle at which a peroxide's bond is over 1.6 Å long, or shared with a third O, as the hybrids raise those. Its rate adds the waiting time over any of them that lengthens the wait by a quarter or more in some method. An untested one may still be the slowest. A rate is along that one way, and counts no time in any minimum but the start. A hop's end may fall further. A single hop may be undone, so these aren't the activation energies of diffusion. Rates are from harmonic transition-state theory with quantum modes and no thermal expansion, times Skodje and Truhlar's tunnelling factor for a parabolic barrier. A prefactor is one saddle's rate divided by exp(−barrier/kT), so it includes the zero-point energy, which the barrier leaves out. Every method's rate has r²SCAN's prefactor, in which any other mode within 15 cm⁻¹ of zero counts as 15. A hop is a site's lowest of its sort in r²SCAN, even where the defect would sooner ionise. A site has no value where none of that sort was converged, and may have none where its search suggests a lower one, so those that have one needn't be typical. Nor has it one in a method in which the hop is shallow, with a filled level at its start or a counted saddle over the conduction edge or within 0.3 eV of it. Of a site's hops that end with the same sort of bonds among anions, only the lowest counts, and none does where a lower way was left unjoined. Two sites that lead to one form and hop count once. Each quantity is over the sites that have it in all the methods shown, if there are at least four, and a method that lacks over a fifth of its sites isn't shown. Any groups are by the metals about the defect's anion at the start.", "film's_making": "The film is modelled by 8 cubic, periodic and stoichiometric cells of 162 atoms, with no surface and no hydrogen of their own. A learned potential cooled each from a melt, at 30 K/ps from 1,900 to 700 K, at no pressure. Most compositions were cooled more slowly, but those like this one then tend to crystallise. r²SCAN relaxed the cells to zero pressure, though a cube keeps a shear stress of about 1 GPa, and aged them: it put a vacancy (neutral, and +2) or a proton at each O, or a hydride beside each metal atom, relaxed, undid that and relaxed again, and kept any form that was over 0.04 eV lower with no O–O or metal–metal bond. A wider search can still find lower ones. A sputtered or ALD film isn't made so, and its structure may differ.", "known_errors": {"hops": "At 14 sites of seven such defects in two compositions, r²SCAN's search was repeated with about twice the starts and paths. Two, of F and Cl in an O's place, found lower starts and hadn't ended. Of the others' 14 lowest barriers, eight stayed within 0.05 eV, and six fell, by 3 to 23%, so a lower hop is often missed. Converged again in cells four times as large, in r²SCAN at the lower cutoff, 13 barriers moved by 0.06 eV (root mean square; 4% of their mean), and one of them by about 20%. Another, which moves 26 atoms, didn't converge there. At the same structures, 94 r²SCAN barriers, none of them O₂'s, differed in VASP by 0.05 eV (root mean square; 4% of their mean), and the oxide ion's by 9%. Against the RPA at the same structures, 131 barriers of F, Cl, N₂ and the oxide ion differed by 8% in r²SCAN, 4% in HSE06, 5% in DD-PBE0 and 14% in HISS (root mean squares, over their mean of 1.3 eV). But 31 of a peroxide were on average 5% under the RPA's in r²SCAN, and 28% over it in HSE06, 33% in DD-PBE0 and 55% in HISS. These defects' prefactors weren't tested, and nor was the harmonic approximation."}, "lab_check": {"hops": "We know of no measured barrier or rate that is surely this defect's, so these values are unchecked."}, "density_g/cm³": 5.67, "sites": "16 in 8 cells, each an O that was chosen at random, apart from its cell's others", "of_which_are_in_a_lower_form_of_their_cell,_to_which_the_defect_led,_and_needn't_be_typical": 3, "sites_at_which_a_hop_was_found,_by_charge": {"−2": 16, "0": 16}, "the barrier of the lowest hop found at charge −2 (the spare oxide ion moves on), in eV": {"sites": 13, "mean": {"r²SCAN": 0.8, "HSE06": 0.83, "DD-PBE0": 0.84, "HISS": 0.89, "HSE06, relaxed": 0.83}, "standard_deviation": {"r²SCAN": 0.33, "HSE06": 0.34, "DD-PBE0": 0.33, "HISS": 0.33, "HSE06, relaxed": 0.34}, "least": {"r²SCAN": 0.41, "HSE06": 0.46, "DD-PBE0": 0.47, "HISS": 0.49, "HSE06, relaxed": 0.46}, "most": {"r²SCAN": 1.37, "HSE06": 1.4, "DD-PBE0": 1.4, "HISS": 1.41, "HSE06, relaxed": 1.41}, "HSE06's_mean_by_the_metals": {"Ga2Zn2": "1.22 at 3 sites", "InGaZn": "0.85 at 3 sites", "InZn3": "0.73 at 3 sites"}, "note": "At 2 of them, in some method and with electrons at the conduction edge, the defect may sooner change its charge."}, "log10 of the rate per second of the lowest hop found at charge −2 (the spare oxide ion moves on), at 100 °C": {"sites": 13, "mean": {"r²SCAN": 2.6, "HSE06": 2.1, "DD-PBE0": 1.9, "HISS": 1.1, "HSE06, relaxed": 2.1}, "standard_deviation": {"r²SCAN": 4.5, "HSE06": 4.6, "DD-PBE0": 4.5, "HISS": 4.1, "HSE06, relaxed": 4.6}}, "log10 of the rate per second of the lowest hop found at charge −2 (the spare oxide ion moves on), at 250 °C": {"sites": 13, "mean": {"r²SCAN": 5.7, "HSE06": 5.3, "DD-PBE0": 5.2, "HISS": 4.6, "HSE06, relaxed": 5.3}, "standard_deviation": {"r²SCAN": 3.2, "HSE06": 3.3, "DD-PBE0": 3.2, "HISS": 2.9, "HSE06, relaxed": 3.3}}, "log10 of the rate per second of the lowest hop found at charge −2 (the spare oxide ion moves on), at 400 °C": {"sites": 13, "mean": {"r²SCAN": 7.4, "HSE06": 7.1, "DD-PBE0": 7.0, "HISS": 6.6, "HSE06, relaxed": 7.1}, "standard_deviation": {"r²SCAN": 2.5, "HSE06": 2.5, "DD-PBE0": 2.5, "HISS": 2.3, "HSE06, relaxed": 2.5}}, "the barrier of the lowest hop found at charge 0 (the O–O bond passes to another pair of O), in eV": {"sites": 15, "mean": {"r²SCAN": 1.03, "HSE06": 1.45, "DD-PBE0": 1.53, "HISS": 1.8, "HSE06, relaxed": 1.45}, "standard_deviation": {"r²SCAN": 0.18, "HSE06": 0.21, "DD-PBE0": 0.21, "HISS": 0.25, "HSE06, relaxed": 0.2}, "least": {"r²SCAN": 0.64, "HSE06": 0.96, "DD-PBE0": 1.01, "HISS": 1.18, "HSE06, relaxed": 0.98}, "most": {"r²SCAN": 1.43, "HSE06": 1.91, "DD-PBE0": 2.0, "HISS": 2.31, "HSE06, relaxed": 1.9}, "note": "At 15 of them, in some method and with electrons at the conduction edge, the defect may sooner change its charge."}, "log10 of the rate per second of the lowest hop found at charge 0 (the O–O bond passes to another pair of O), at 100 °C": {"sites": 15, "mean": {"r²SCAN": -0.4, "HSE06": -6.1, "DD-PBE0": -7.1, "HISS": -10.7, "HSE06, relaxed": -6.1}, "standard_deviation": {"r²SCAN": 2.2, "HSE06": 2.3, "DD-PBE0": 2.3, "HISS": 2.8, "HSE06, relaxed": 2.2}}, "log10 of the rate per second of the lowest hop found at charge 0 (the O–O bond passes to another pair of O), at 250 °C": {"sites": 15, "mean": {"r²SCAN": 3.5, "HSE06": -0.6, "DD-PBE0": -1.3, "HISS": -3.9, "HSE06, relaxed": -0.6}, "standard_deviation": {"r²SCAN": 1.5, "HSE06": 1.5, "DD-PBE0": 1.5, "HISS": 1.8, "HSE06, relaxed": 1.5}}, "log10 of the rate per second of the lowest hop found at charge 0 (the O–O bond passes to another pair of O), at 400 °C": {"sites": 15, "mean": {"r²SCAN": 5.7, "HSE06": 2.5, "DD-PBE0": 1.9, "HISS": -0.1, "HSE06, relaxed": 2.5}, "standard_deviation": {"r²SCAN": 1.2, "HSE06": 1.1, "DD-PBE0": 1.1, "HISS": 1.3, "HSE06, relaxed": 1.1}}}